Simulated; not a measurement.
{"material": "Fm-3m Cs₂SnCl₆(100) on P4/nmm WO₃(001)", "family": "junctions of semiconductors and insulators", "design": {"substrate": "WO3", "film": "Cs2SnCl6", "fit": 1}, "method": "One abrupt interface between two stoichiometric slabs in vacuum, at 0 K, with the film strained to the substrate. Indices are on the axes of each space group's standard setting. Each crystal was relaxed beforehand in r²SCAN+rVV10 in VASP. The learned potential PET-MAD ranked its faces and endings, and with D3 chose the arrangement, and but for magnetic metals and some other magnets set the film's thinning and inner displacements and each slab's far face, which DFT holds as they are. r²SCAN+rVV10 in our DFT code (PAW, 480 eV, dipole correction) relaxed up to 6 Å on each side of the interface, and the same atoms of each slab alone, for up to three pairs of endings. The values are those of the pair with the highest work of separation less the cost of its two cuts, which is the potential's less what the bare slabs gain in DFT. Band edges are those of the unstrained bulk crystals in HSE06, plus any spin–orbit shift from r²SCAN in VASP, lined up by the atoms' potentials in each slab's middle, and followed to the interface along any field there.", "check_against_measurements": {"summary": "The valence offsets were compared with published measurements on 103 pairs, whatever face was measured, and the conduction offsets on 40, many of them derived from measured gaps. They were 0.91 and 0.93 eV off (root mean square). Half of the valence offsets were within 0.38 eV, but 19 missed by over 1 eV, and the worst by 3.9 eV. Sorted afterwards, those with a face that is said to be made neutral by a partly filled plane, or with a warning of a field, did no better than predicting no change, and those with a gap of over 6 eV were about 1.2 eV off. The work and the dipole are unchecked. About a fifth of the library was added after this comparison: most of its magnets, ordered alloys and semimetals, every crystal of over 24 atoms, and those with Pr, Nd or a noble gas.", "properties": {"valence offset": {"bar": "missed, with a mean error in a change of 0.92 eV, against a bar of 0.35 and 1.76 for predicting no change", "least_change_taken_as_resolved": "0.95 eV"}, "conduction offset": {"bar": "missed, with a mean error in a change of 0.70 eV, against a bar of 0.35 and 1.42 for predicting no change", "least_change_taken_as_resolved": "0.95 eV"}}}, "known_limit": "Our DFT code often warns that a k-mesh, which is shifted off Γ, lacks the crystal's symmetry. For 107 bulk crystals with that warning, the HSE06 gaps were within 0.1 eV of VASP's. Its effect on the slabs is untested.", "warnings": ["Nothing tests how far the two crystals would react in time, or whether this interface could be grown. Other faces, endings or oxygen contents can give very different values."], "caution": "Some of these results are doubtful; see the notes after them.", "substrate": {"formula": "WO3", "space_group": "P4/nmm", "lattice_lengths_A": [5.302, 5.302, 3.92], "face": "(001)", "cells_in_the_ending": 1, "outer_planes_before_relaxing": "O, WO₄ at 2.0 Å, W at 2.3 Å (the cut goes through a plane of O₂, and leaves it partly filled, with O)", "on_the_relaxed_bare_face": "each element's outermost atom lies at a depth of 0.0 Å for O and 1.7 Å for W", "hse06_gap_eV": 1.66, "r2scan_rvv10_gap_without_spin_orbit_coupling_eV": 0.94, "spin_orbit_coupling_included": true, "bare_ionisation_energy_eV": 8.52, "bare_electron_affinity_eV": 6.85}, "film": {"formula": "Cs2SnCl6", "space_group": "Fm-3m", "lattice_lengths_A": [10.288, 10.288, 10.288], "face": "(100)", "cells_in_the_ending": 1, "outer_planes_before_relaxing": "CsCl, SnCl₄ at 2.6 Å (the cut goes through a plane of Cs₂Cl₂, and leaves it partly filled, with CsCl)", "on_the_relaxed_bare_face": "each element's outermost atom lies at a depth of 0.0 Å for Cl, 0.3 Å for Cs and 2.5 Å for Sn", "note": "The lattice lengths are the unstrained crystal's, and the bare levels the strained film's.", "hse06_gap_eV": 3.92, "r2scan_rvv10_gap_without_spin_orbit_coupling_eV": 3.06, "spin_orbit_coupling_included": true, "bare_ionisation_energy_eV": 6.74, "bare_electron_affinity_eV": 2.82}, "fit": "1 cell of Cs₂SnCl₆(100) on 2 of WO₃(001), with [01-1] along [110], in 56.2 Å² and 132 atoms; the film is strained by +3.1% and +3.1% in the plane and −2.9% along its normal", "values": {"valence_offset_eV": 1.12, "conduction_offset_eV": 3.37, "work_of_separation_J_per_m2": 0.14, "shortest_distance_across_A": 3.08, "interface_dipole_eV": -0.66, "alignment": "staggered (type II), with the lower conduction edge in WO₃ and the higher valence edge in Cs₂SnCl₆"}, "standard_errors": {"valence_offset_eV": 0.2, "conduction_offset_eV": 0.2, "interface_dipole_eV": 0.2}, "definitions": {"valence_offset_eV": "The film's valence edge less the substrate's.", "conduction_offset_eV": "The film's conduction edge less the substrate's.", "work_of_separation_J_per_m2": "The energy to part the interface into two relaxed slabs, with the film still strained.", "shortest_distance_across_A": "The shortest distance between an atom of the substrate and one of the film.", "interface_dipole_eV": "How far joining raises the film's levels against the substrate's, from where a common vacuum level puts them.", "standard_errors": "Rough allowances for tied endings, a field in a slab, charge in r²SCAN's bands or a semimetal's gap on the k-mesh. They aren't statistical, and leave out the method's own error."}, "search": ["the learned potential PET-MAD, with D3's dispersion, relaxed 32 placings, and has a work of separation of 0.18 J/m² for this one", "WO₃ ends, before relaxing and in one cell of its face, in O, WO₄ at 2.0 Å, W at 2.3 Å (the cut goes through a plane of O₂, and leaves it partly filled, with O)", "Cs₂SnCl₆ ends, before relaxing and in one cell of its face, in CsCl, SnCl₄ at 2.6 Å (the cut goes through a plane of Cs₂Cl₂, and leaves it partly filled, with CsCl)"], "other_endings": [], "bonding": "shortest distance across 3.08 Å (Cl–O, the film's atom first); contacts within 1.17 times their covalent radii and 0.7 Å of both atoms' shortest: Cs–O 3.6 per nm² at 3.10–3.17 Å", "structure": {"cell_A": [[5.302, 5.302, 0.0], [-5.302, 5.302, 0.0], [0.0, 0.0, 60.48]], "symbols": "O W O O O O W O O W O O O O W O O W O O O O W O O W O O O O W O O W O O O O W O O W O O O O W O O W O O O O W O O W O O O O W O O W O O O O W O O W O O O O W O O W O O O O W O O W O O O O W O Cs Cl Sn Cl Cl Cl Cl Cl Cs Cs Cl Sn Cl Cl Cl Cl Cl Cs Cs Cl Sn Cl Cl Cl Cl Cl Cs Cs Cl Sn Cl Cl Cl Cl Cl Cs", "substrate_atoms": 96, "positions_from_the_learned_potential_A": [[-0.0, 2.65, 7.4], [0.01, 2.65, 9.08], [-1.35, 6.6, 9.36], [-3.95, 6.6, 9.36], [1.35, 4.01, 9.35], [3.94, 4.0, 9.35], [-2.65, 5.3, 9.78], [-0.0, 2.66, 11.41], [-2.65, 5.3, 11.49], [0.0, 2.65, 13.16], [-1.33, 6.63, 13.42], [1.33, 1.33, 13.42], [1.33, 3.98, 13.42], [3.98, 3.98, 13.42], [-2.65, 5.3, 13.68], [0.0, 2.65, 15.33], [-2.65, 5.3, 15.43], [0.0, 2.65, 17.08], [-1.33, 6.63, 17.34], [1.33, 1.33, 17.34], [1.33, 3.98, 17.34], [3.98, 3.98, 17.34], [-2.65, 5.3, 17.6], [0.0, 2.65, 19.25], [-2.65, 5.3, 19.35], [0.0, 2.65, 21.0], [-1.33, 6.63, 21.26], [1.33, 1.33, 21.26], [1.33, 3.98, 21.26], [3.98, 3.98, 21.26], [-2.65, 5.3, 21.52], [0.0, 2.65, 23.17], [-2.65, 5.3, 23.27], [0.0, 2.65, 24.92], [-1.33, 6.63, 25.18], [1.33, 1.33, 25.18], [1.33, 3.98, 25.18], [3.98, 3.98, 25.18], [-2.65, 5.3, 25.5], [0.01, 2.61, 27.19], [-2.66, 5.3, 27.24], [0.04, 2.64, 28.91], [-1.3, 6.65, 29.29], [1.32, 1.35, 29.37], [1.29, 3.97, 29.28], [-1.32, 9.26, 29.37], [-2.65, 5.25, 29.62], [-2.55, 5.33, 31.31], [-0.0, 7.95, 7.4], [0.01, 7.96, 9.08], [3.95, 6.6, 9.36], [1.35, 6.6, 9.36], [-3.96, 4.01, 9.35], [-1.36, 4.0, 9.35], [2.66, 5.3, 9.78], [-0.0, 7.96, 11.41], [2.65, 5.3, 11.49], [0.0, 7.95, 13.16], [-1.33, 1.33, 13.42], [1.33, 6.63, 13.42], [1.33, 9.28, 13.42], [-1.33, 3.98, 13.42], [2.65, 5.3, 13.68], [0.0, 7.95, 15.33], [2.65, 5.3, 15.43], [0.0, 7.95, 17.08], [-1.33, 1.33, 17.34], [1.33, 6.63, 17.34], [1.33, 9.28, 17.34], [-1.33, 3.98, 17.34], [2.65, 5.3, 17.6], [0.0, 7.95, 19.25], [2.65, 5.3, 19.35], [0.0, 7.95, 21.0], [-1.33, 1.33, 21.26], [1.33, 6.63, 21.26], [1.33, 9.28, 21.26], [-1.33, 3.98, 21.26], [2.65, 5.3, 21.52], [0.0, 7.95, 23.17], [2.65, 5.3, 23.27], [0.0, 7.95, 24.92], [-1.33, 1.33, 25.18], [1.33, 6.63, 25.18], [1.33, 9.28, 25.18], [-1.33, 3.98, 25.18], [2.66, 5.3, 25.5], [-0.03, 8.02, 27.19], [2.67, 5.3, 27.25], [-0.04, 7.95, 28.9], [-1.29, 1.35, 29.36], [1.31, 6.68, 29.27], [1.28, 9.26, 29.4], [-1.31, 3.93, 29.32], [2.65, 5.35, 29.58], [2.54, 5.32, 31.27], [-2.66, 2.99, 52.82], [-0.01, 5.64, 53.08], [-0.01, 5.64, 50.62], [0.01, 8.09, 50.61], [-0.02, 3.18, 50.61], [-2.46, 5.63, 50.61], [2.45, 5.64, 50.62], [-0.0, 5.64, 48.18], [2.65, 2.99, 48.12], [-2.66, 2.99, 48.04], [-0.01, 0.34, 48.0], [-0.01, 0.34, 45.56], [-0.0, 2.8, 45.55], [-0.01, 8.48, 45.56], [2.83, 5.65, 45.55], [-2.84, 5.63, 45.56], [-0.01, 0.34, 43.12], [-2.66, 2.99, 43.06], [2.64, 2.99, 43.06], [-0.01, 5.64, 43.0], [-0.01, 5.64, 40.56], [-0.0, 8.11, 40.56], [-0.01, 3.18, 40.56], [-2.47, 5.65, 40.56], [2.46, 5.63, 40.56], [-0.01, 5.64, 38.14], [2.65, 2.99, 38.0], [-2.66, 2.99, 37.91], [-0.01, 0.34, 37.98], [-0.01, 0.34, 35.51], [0.02, 2.8, 35.55], [-0.01, 8.49, 35.53], [2.85, 5.62, 35.55], [-2.85, 5.65, 35.57], [-0.0, 0.37, 33.08], [2.68, 2.93, 33.21]], "relaxed_positions_A": [[-0.0, 2.65, 7.4], [0.01, 2.65, 9.08], [-1.35, 6.6, 9.36], [-3.95, 6.6, 9.36], [1.35, 4.01, 9.35], [3.94, 4.0, 9.35], [-2.65, 5.3, 9.78], [-0.0, 2.66, 11.41], [-2.65, 5.3, 11.49], [0.0, 2.65, 13.16], [-1.33, 6.63, 13.42], [1.33, 1.33, 13.42], [1.33, 3.98, 13.42], [3.98, 3.98, 13.42], [-2.65, 5.3, 13.68], [0.0, 2.65, 15.33], [-2.65, 5.3, 15.43], [0.0, 2.65, 17.08], [-1.33, 6.63, 17.34], [1.33, 1.33, 17.34], [1.33, 3.98, 17.34], [3.98, 3.98, 17.34], [-2.65, 5.3, 17.6], [0.0, 2.65, 19.25], [-2.65, 5.3, 19.35], [0.0, 2.65, 21.0], [-1.33, 6.63, 21.26], [1.33, 1.33, 21.26], [1.33, 3.98, 21.26], [3.98, 3.98, 21.26], [-2.65, 5.3, 21.52], [0.0, 2.65, 23.17], [-2.65, 5.3, 23.27], [0.0, 2.65, 24.92], [-1.33, 6.63, 25.18], [1.33, 1.33, 25.18], [1.33, 3.98, 25.18], [3.98, 3.98, 25.18], [-2.65, 5.3, 25.46], [0.02, 2.6, 27.11], [-2.66, 5.3, 27.21], [0.04, 2.62, 28.84], [-1.29, 6.66, 29.21], [1.33, 1.34, 29.27], [1.29, 3.95, 29.21], [-1.33, 9.27, 29.28], [-2.62, 5.26, 29.52], [-2.51, 5.3, 31.2], [-0.0, 7.95, 7.4], [0.01, 7.96, 9.08], [3.95, 6.6, 9.36], [1.35, 6.6, 9.36], [-3.96, 4.01, 9.35], [-1.36, 4.0, 9.35], [2.66, 5.3, 9.78], [-0.0, 7.96, 11.41], [2.65, 5.3, 11.49], [0.0, 7.95, 13.16], [-1.33, 1.33, 13.42], [1.33, 6.63, 13.42], [1.33, 9.28, 13.42], [-1.33, 3.98, 13.42], [2.65, 5.3, 13.68], [0.0, 7.95, 15.33], [2.65, 5.3, 15.43], [0.0, 7.95, 17.08], [-1.33, 1.33, 17.34], [1.33, 6.63, 17.34], [1.33, 9.28, 17.34], [-1.33, 3.98, 17.34], [2.65, 5.3, 17.6], [0.0, 7.95, 19.25], [2.65, 5.3, 19.35], [0.0, 7.95, 21.0], [-1.33, 1.33, 21.26], [1.33, 6.63, 21.26], [1.33, 9.28, 21.26], [-1.33, 3.98, 21.26], [2.65, 5.3, 21.52], [0.0, 7.95, 23.17], [2.65, 5.3, 23.27], [0.0, 7.95, 24.92], [-1.33, 1.33, 25.18], [1.33, 6.63, 25.18], [1.33, 9.28, 25.18], [-1.33, 3.98, 25.18], [2.65, 5.3, 25.46], [-0.02, 8.02, 27.11], [2.66, 5.3, 27.21], [-0.03, 7.99, 28.84], [-1.3, 1.34, 29.27], [1.3, 6.68, 29.2], [1.3, 9.27, 29.28], [-1.29, 3.93, 29.21], [2.62, 5.35, 29.52], [2.51, 5.32, 31.2], [-2.69, 2.82, 52.26], [-0.04, 5.46, 52.52], [-0.03, 5.46, 50.07], [-0.02, 7.92, 50.06], [-0.05, 3.01, 50.06], [-2.49, 5.46, 50.05], [2.42, 5.47, 50.06], [-0.03, 5.47, 47.63], [2.62, 2.82, 47.56], [-2.69, 2.81, 47.48], [-0.03, 0.16, 47.44], [-0.03, 0.17, 45.0], [-0.03, 2.63, 45.0], [-0.04, 8.31, 45.0], [2.81, 5.47, 45.0], [-2.87, 5.46, 45.0], [-0.03, 0.17, 42.56], [-2.68, 2.82, 42.5], [2.62, 2.82, 42.5], [-0.03, 5.47, 42.44], [-0.03, 5.47, 40.0], [-0.03, 7.93, 40.0], [-0.04, 3.0, 40.0], [-2.5, 5.47, 40.0], [2.43, 5.46, 40.0], [-0.03, 5.46, 37.56], [2.61, 2.8, 37.52], [-2.68, 2.79, 37.45], [-0.06, 0.13, 37.41], [-0.03, 0.12, 34.96], [-0.02, 2.58, 34.96], [-0.02, 8.27, 34.97], [2.82, 5.42, 34.95], [-2.88, 5.41, 35.01], [0.0, 0.12, 32.49], [2.66, 2.7, 32.85]], "largest_force_eV_per_A": 0.055}, "notes_on_the_results": {"warnings": ["Alone, the slab of WO₃ carries a field, by which its bare levels were moved 0.12 eV.", "WO₃'s bare levels, and so the dipole, are those of its partly filled plane, and may be far from a real surface's. So may the line-up, where the crystals hardly bond.", "Cs₂SnCl₆'s bare levels, and so the dipole, are those of its partly filled plane, and may be far from a real surface's. So may the line-up, where the crystals hardly bond.", "In r²SCAN's narrower gaps the two crystals' bands overlap, so charge that passes between them may make the offsets too small."]}, "run_times": ["structure search with the learned potential PET-MAD and D3 (132 atoms): 435 s on 16 vCPUs (AMD EPYC).", "r²SCAN+rVV10 potentials and edges of a bulk crystal in our DFT code, 2 runs (8 to 9 atoms): 6 to 8 s each on 16 vCPUs (AMD EPYC, Intel Xeon).", "HSE06 band edges of a bulk crystal in our DFT code, 2 runs (8 to 9 atoms): 5 to 10 s each on 16 vCPUs (AMD EPYC).", "r²SCAN+rVV10 relaxation of a slab in our DFT code, 3 runs (36 to 132 atoms): 16 to 333 s each on 16 vCPUs (AMD EPYC).", "r²SCAN+rVV10 single point of a slab in our DFT code, 3 runs (36 to 132 atoms): 19 to 230 s each on 16 vCPUs (AMD EPYC)."]}